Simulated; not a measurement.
{"property": "ideal tensile strength", "host": "TiB2", "host_structure": "AlB2-type", "load": "tension along [2 -1 -1 0]", "series": ["Ideal strengths of AlB2-type TiB2", "The ideal strength of AlB2-type crystals in tension along [2 -1 -1 0]"], "definition": "The crystal is stretched along [2 -1 -1 0], which is z, with its atoms and the other five stresses relaxed. The x axis is along [0 0 0 1]. The ideal strength is the first peak of the true stress against the engineering strain, along a path that keeps the cell's periodicity and the symmetry that the load leaves. It is an upper bound for a crystal with no defects, and real ones usually fail far below it.", "method": "r²SCAN, PBEsol and RPBE each relaxed the crystal and followed its own path, in VASP 6.6.1 (a patched build), in a cell of 3 atoms with 8,000 k-points and Methfessel–Paxton smearing of 0.2 eV. All values are from plane waves to 600 eV and the PAW datasets Ti_sv_GW and B_GW. Stresses were corrected for the basis's Pulay stress. An optimiser of ours relaxed whatever the load's symmetry leaves free, until what was left should change the stress by about 1% or 0.02 GPa, though a point, even the peak, can be some 6% high where the crystal is about to give way. The highest point was then nudged, within that symmetry, and relaxed again more tightly. A fall of under 2% or 0.12 GPa isn't counted as a peak. The peak is the highest calculated point, so its strain can be off by half a step, and its stress can be about 2% low. The runs had no spin, and at the highest stress a start from parallel moments found no lower state. r²SCAN's path was tested near its highest stress, and further back if it was unstable there. The test took the phonons by finite displacements (Phonopy), at the 8 wavevectors of a supercell of 24 atoms with 343 k-points, and long waves in every direction from the elastic constants under that stress. It misses instabilities at other wavevectors, and any that has healed by that strain. Wavevectors are in the conventional cell's reciprocal vectors. A long wave's stiffness isn't given where a phonon at Γ is imaginary. There is no spin–orbit coupling, zero-point motion or temperature.", "known_errors": "On the cases calculated so far, the main method missed its check against published measurements, most of them taken from abstracts or at second hand: the limit in tension should be at least the strength of the best whiskers, nanowires and sheets, and was 2.4 times that at the median of 31 axes. But it was over 10% below in 5, mostly fcc metals along [1 1 0], whose measurements are themselves doubtful. Over all, the order was right in 84% of the pairs whose measurements differ by over 30%. In a sample of cases, a finer k-mesh with less smearing moved most peaks by under 1%, but several metals' by up to 7%. Where a curve pauses, the mesh can also decide whether that pause counts as the first peak, and so change the value severalfold. Single points in a second code, our DFT code, on the same structures gave most peak stresses within 2%, and all over 1 GPa within 6%. A metal's first slope is less certain than its peak. ", "peak_stress_GPa": {"r2SCAN": 75.0, "PBEsol": 78.0, "RPBE": 69.6}, "agreement": "The methods span 8.4 GPa, or 11% of their mean size.", "strain_at_the_peak_percent": {"r2SCAN": 25.0, "PBEsol": 27.5, "RPBE": 25.0}, "how_the_path_ends": {"r2SCAN, PBEsol and RPBE": "The stress passes through a smooth peak."}, "earlier_instability": "In r²SCAN the path becomes unstable at very roughly 17.7% strain and 68.9 GPa, which is 92% of its highest stress, by a long elastic wave that runs along about (0, -1, 0) in x, y and z and moves the atoms along (0, 0, -1). The tests place it only between 68.7 and 71.9 GPa. Beyond that the crystal would leave this path. It may fail there, or turn into a less symmetric form that carries more, which wasn't followed.", "peak_stress_over_modulus_under_this_load_r2SCAN": 0.115, "unstrained_crystal": {"space_group": "P6/mmm (191)", "conventional_cell_to_which_the_indices_refer": {"r2SCAN": {"a_ang": 3.025, "c_ang": 3.223, "gamma": 120.0}, "PBEsol": {"a_ang": 3.018, "c_ang": 3.186, "gamma": 120.0}, "RPBE": {"a_ang": 3.048, "c_ang": 3.247, "gamma": 120.0}}, "modulus_under_this_load_from_the_elastic_constants_r2SCAN_GPa": 652, "the_same_from_a_parabola_through_the_path's_first_three_points_r2SCAN_GPa": 654, "structure_r2SCAN": {"cell_ang": [[0.0, 0.0, 3.025], [0.0, -2.619, -1.512], [3.223, 0.0, 0.0]], "atoms_ang": ["Ti 0.000 0.000 0.000", "B 1.611 -1.746 0.000", "B 1.611 -0.873 1.512"]}}, "path_r2SCAN": {"columns": ["strain_percent", "stress_GPa", "energy_meV_per_atom", "volume_change_percent", "strain_along_x_percent", "strain_along_y_percent", "the_B–B_bond_that_stretches_most_ang"], "rows": ["0.0 | 0.02 | 0.0 | 0.0 | 0.0 | 0.0 | 1.746", "1.0 | 6.38 | 1.7 | 0.7 | -0.2 | -0.1 | 1.758", "2.5 | 15.3 | 10.4 | 1.8 | -0.5 | -0.2 | 1.777", "5.0 | 28.7 | 39.6 | 3.8 | -0.9 | -0.3 | 1.808", "7.5 | 40.2 | 84.9 | 5.7 | -1.3 | -0.4 | 1.842", "10.0 | 49.9 | 143.9 | 7.7 | -1.6 | -0.5 | 1.876", "12.5 | 57.7 | 214.0 | 9.7 | -2.0 | -0.5 | 1.91", "15.0 | 64.0 | 292.8 | 11.7 | -2.3 | -0.6 | 1.944", "17.5 | 68.7 | 378.4 | 13.7 | -2.5 | -0.8 | 1.978", "20.0 | 71.9 | 468.7 | 15.7 | -2.7 | -0.9 | 2.012", "22.5 | 74.0 | 562.1 | 17.6 | -3.0 | -1.1 | 2.047", "25.0 | 75.0 | 657.0 | 19.6 | -3.1 | -1.3 | 2.081", "27.5 | 74.8 | 752.2 | 21.6 | -3.3 | -1.4 | 2.117", "30.0 | 73.9 | 846.3 | 23.4 | -3.5 | -1.6 | 2.151", "32.5 | 72.1 | 938.4 | 25.4 | -3.6 | -1.9 | 2.184"]}, "tests_of_stability_r2SCAN": {"columns": ["strain_percent", "lowest_phonon", "stiffness_of_the_softest_long_wave_GPa"], "rows": ["15.0 | 5.66 THz at q = (0, 0, 0.5) | 109.6", "17.5 | 4.90 THz at q = (0, 0.5, 0) | 21.0", "20.0 | 1.49 THz at q = (0, 0.5, 0) | -268.2", "22.5 | 6.10i THz at q = (0, 0.5, 0) | –"]}, "path_PBEsol_strain_percent_and_stress_GPa": "0.0 0.02; 1.0 6.37; 2.5 15.3; 5.0 28.8; 7.5 40.5; 10.0 50.4; 12.5 58.5; 15.0 65.1; 17.5 70.2; 20.0 73.8; 22.5 76.2; 25.0 77.6; 27.5 78.0; 30.0 77.4; 32.5 76.2", "path_RPBE_strain_percent_and_stress_GPa": "0.0 0.0; 1.0 5.9; 2.5 14.2; 5.0 26.6; 7.5 37.3; 10.0 46.3; 12.5 53.6; 15.0 59.4; 17.5 63.8; 20.0 66.8; 22.5 68.7; 25.0 69.6; 27.5 69.5; 30.0 68.6; 32.5 67.0", "at_the_highest_stress_r2SCAN": {"space_group": "Cmmm (65)", "stresses_xx_yy_zz_yz_xz_xy_GPa_tension_positive": [-0.04, 0.0, 75.0, 0.0, 0.0, 0.0], "bonds_in_the_cell_with_their_lengths_unstrained_and_here_ang": ["2 B–B: 1.75 to 2.08", "8 Ti–B: 2.38 to 2.60", "1 B–B: 1.75 to 1.72", "4 Ti–B: 2.38 to 2.33"], "structure": {"cell_ang": [[0.0, 0.0, 3.781], [0.0, -2.586, -1.89], [3.122, 0.0, 0.0]], "atoms_ang": ["Ti 0.000 0.000 0.000", "B 1.561 -1.728 0.000", "B 1.561 -0.858 1.890"]}}, "run_times": ["r²SCAN relaxation of the crystal, in VASP (3 atoms): 252 s on 16 vCPUs (Intel Xeon).", "r²SCAN relaxations along the path, in VASP, 2 runs (3 atoms): 383 to 1,241 s each on 16 vCPUs (AMD EPYC).", "r²SCAN single point at the peak, and a trial of moments, in VASP (3 atoms): 323 s on 16 vCPUs (AMD EPYC).", "r²SCAN phonons and stiffness of the unstrained crystal, in VASP (24 atoms): 1,337 s on 32 vCPUs (AMD EPYC).", "r²SCAN phonons and stiffness of the strained crystal, in VASP, 4 runs (24 atoms): 1,367 to 2,070 s each on 32 vCPUs (AMD EPYC, Intel Xeon).", "PBEsol relaxation of the crystal, in VASP (3 atoms): 46 s on 16 vCPUs (AMD EPYC).", "PBEsol relaxations along the path, in VASP (3 atoms): 474 s on 16 vCPUs (Intel Xeon).", "RPBE relaxation of the crystal, in VASP (3 atoms): 54 s on 16 vCPUs (AMD EPYC).", "RPBE relaxations along the path, in VASP (3 atoms): 658 s on 16 vCPUs (AMD EPYC)."]}